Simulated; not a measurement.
{"property": "segregation of a dopant, solute or vacancy to a planar fault", "host": "Ru", "host_structure": "hcp", "fault": "coherent twin boundary on (1 0 -1 1)", "guest": "Li on a site of Ru", "series": ["Guests on sites of Ru at the coherent twin boundary on (1 0 -1 1) in hcp Ru"], "definition": "A segregation energy is that of the cell with the guest at a site, less that with it at the reference, 8.4 Å from the fault's middle. A negative one means that the fault binds the guest. The crystal is mirrored across the boundary.", "method": "r²SCAN, with plane waves and PAW, in a fixed periodic cell of 252 sites, in which the faults lie 19 Å apart and the guest 9.7 Å from its images. The learned potential PET-MAD, which knows no charge, relaxed 15 starts, with the guest or its neighbours pushed off each site. r²SCAN relaxed every atom, from each ideal site, keeping each start's symmetry. The plane waves faded out smoothly about a cutoff of 450 eV, with Gaussian smearing of 0.2 eV, and energies are taken to zero width. It was relaxed on 4×3×1 k-points, and its energy is on 7×6×1 (generalised). The DFT code's search for lower electronic states ran on each final structure, on the coarser mesh, and included magnetic ones. PBEsol and RPBE repeated the main sites as single points on r²SCAN's structures, at 360 and 360 eV. The structures were scaled by 0.996 for PBEsol and 1.011 for RPBE, which brings the pure host to that functional's own volume. There is no spin–orbit coupling, and no vibration or temperature. Neighbours are listed out to 3.22 Å, or to 1.22 times the nearest one's distance if that is more.", "known_errors": "These segregation energies haven't been checked against measurements. Wider or longer cells, or denser k-meshes, moved the energies of ten substitutional solutes in nonmagnetic elemental metals by 0.005 eV (5%) on average, and at most by 0.02. Larger cells weren't tried in compounds. A search with three times the starts and no symmetry changed one of 13 cases drawn at random, none of them an interstitial, by over 0.01 eV. That was Ni in TiN, by 0.06, which can leave its site in several directions. A metal's expansion is an estimate, corrected by the finer mesh's stress and a guessed stiffness, and can differ by 0.05 Å from its relaxed structure's.", "segregation_energy_on_the_tighter_site_in_the_fault's_middle_plane_eV": {"r2SCAN": -0.407, "PBEsol": -0.437, "RPBE": -0.367}, "agreement": "The methods agree on the sign. They span 0.07, or 17% of their mean size.", "sites": [{"height_ang": 0.0, "segregation_energy_eV": {"r2SCAN": -0.407, "PBEsol": -0.437, "RPBE": -0.367}, "r2SCAN": {"without_the_guest": {"neighbours_ang": "2 Ru at 2.526, 4 Ru at 2.610, 2 Ru at 2.617, 1 Ru at 2.623, 2 Ru at 2.704", "bader_charge_e": 0.0}, "neighbours_ang": "2 Ru at 2.524, 5 Ru at 2.605, 2 Ru at 2.647, 2 Ru at 2.686", "move_off_the_site_ang": 0.05, "bader_charge_e": 0.82, "segregation_on_the_coarser_mesh_eV": -0.43}}, {"height_ang": 0.0, "segregation_energy_eV": {"r2SCAN": -0.04, "PBEsol": -0.029, "RPBE": -0.044}, "r2SCAN": {"without_the_guest": {"neighbours_ang": "2 Ru at 2.617, 1 Ru at 2.623, 2 Ru at 2.704, 4 Ru at 2.726, 4 Ru at 2.886", "bader_charge_e": 0.0}, "neighbours_ang": "2 Ru at 2.604, 1 Ru at 2.619, 2 Ru at 2.717, 4 Ru at 2.766, 4 Ru at 2.894", "move_off_the_site_ang": 0.0, "bader_charge_e": 0.84, "segregation_on_the_coarser_mesh_eV": -0.065}}, {"height_ang": -1.89, "segregation_energy_eV": {"r2SCAN": -0.13}, "r2SCAN": {"without_the_guest": {"neighbours_ang": "3 Ru at 2.609, 1 Ru at 2.675, 2 Ru at 2.685, 2 Ru at 2.704, 2 Ru at 2.716, 2 Ru at 2.726", "bader_charge_e": -0.01}, "neighbours_ang": "1 Ru at 2.573, 2 Ru at 2.609, 2 Ru at 2.671, 1 Ru at 2.689, 2 Ru at 2.714, 2 Ru at 2.739, 2 Ru at 2.768", "move_off_the_site_ang": 0.07, "bader_charge_e": 0.83, "segregation_on_the_coarser_mesh_eV": -0.148}}, {"height_ang": -8.07, "segregation_energy_eV": {"r2SCAN": 0.006}, "r2SCAN": {"without_the_guest": {"neighbours_ang": "6 Ru at 2.642, 6 Ru at 2.705", "bader_charge_e": 0.0}, "neighbours_ang": "5 Ru at 2.655, 1 Ru at 2.664, 4 Ru at 2.710, 2 Ru at 2.713", "move_off_the_site_ang": 0.0, "bader_charge_e": 0.83, "segregation_on_the_coarser_mesh_eV": 0.001}}, {"height_ang": -8.41, "role": "the reference", "stands_at_eV": 0.0, "r2SCAN": {"without_the_guest": {"neighbours_ang": "6 Ru at 2.643, 4 Ru at 2.702, 2 Ru at 2.705", "bader_charge_e": 0.0}, "neighbours_ang": "4 Ru at 2.655, 2 Ru at 2.661, 2 Ru at 2.704, 4 Ru at 2.711", "move_off_the_site_ang": 0.0, "bader_charge_e": 0.83}}], "relaxation_volume_at_the_reference_from_the_cell's_pressure_r2SCAN_ang3": -1.2, "clean_fault_r2SCAN": {"energy_mJ_per_m2": 589, "expansion_along_the_normal_ang": 0.06, "volume_for_each_site_ang3": 13.55}, "perfect_crystal_r2SCAN": {"space_group": "P6_3/mmc (194)", "unstrained_cell_to_which_the_indices_refer": {"a_ang": 2.704, "b_ang": 2.704, "c_ang": 4.263, "alpha": 90.0, "beta": 90.0, "gamma": 120.0}, "bulk_modulus_at_fixed_shape_and_sites_GPa": 338}, "structures_r2SCAN": {"about": "The atoms are those nearest the guest, in Å from it, with z along the fault's normal.", "cell_ang": [[0.0, -9.727, 0.0], [9.465, 4.864, 0.0], [0.0, 0.0, 37.078]], "at_a_height_of_0.0_ang": ["Li 0.000 0.000 0.000", "Ru 0.000 -1.159 -2.242", "Ru 0.000 -1.159 2.242", "Ru 1.364 1.147 -1.900", "Ru 1.364 1.147 1.900", "Ru -1.364 1.147 -1.900", "Ru -1.364 1.147 1.900", "Ru 0.000 2.606 0.000", "Ru 1.307 -2.302 0.000", "Ru -1.307 -2.302 0.000", "Ru 2.685 -0.056 0.000", "Ru -2.685 -0.056 0.000", "Ru 2.692 -1.136 -2.268", "Ru 2.692 -1.136 2.268", "Ru -2.692 -1.136 -2.268", "Ru -2.692 -1.136 2.268", "Ru -2.700 2.561 0.000", "Ru 2.700 2.561 0.000", "Ru 0.000 -3.703 -1.864", "Ru 0.000 -3.703 1.864", "Ru 1.348 -0.018 -4.288", "Ru 1.348 -0.018 4.288", "Ru -1.348 -0.018 -4.288", "Ru -1.348 -0.018 4.288", "Ru 0.000 2.237 -3.963", "Ru 0.000 2.237 3.963", "Ru -1.349 3.726 -2.269", "Ru -1.349 3.726 2.269", "Ru 1.349 3.726 -2.269", "Ru 1.349 3.726 2.269"], "at_the_reference": ["Li 0.000 0.000 0.000", "Ru -1.342 -1.513 -1.719", "Ru 1.342 -1.513 -1.719", "Ru 1.343 2.263 0.357", "Ru -1.343 2.263 0.357", "Ru 0.000 1.147 2.399", "Ru 0.000 -2.644 0.318", "Ru -1.353 -1.121 2.055", "Ru 1.353 -1.121 2.055", "Ru 2.709 0.002 0.001", "Ru -2.709 0.002 0.001", "Ru 1.354 1.129 -2.062", "Ru -1.354 1.129 -2.062", "Ru 0.000 -0.366 -3.748", "Ru 2.696 1.114 2.385", "Ru -2.698 -2.606 0.344", "Ru 2.698 -2.606 0.344", "Ru -2.696 1.114 2.385", "Ru 0.000 3.360 -1.710", "Ru 0.000 -3.726 -2.047", "Ru 0.000 3.732 2.041", "Ru 1.349 -0.005 4.439", "Ru -1.349 -0.005 4.439", "Ru -1.351 -3.744 2.394", "Ru 1.351 -3.744 2.394", "Ru -2.706 -0.366 -3.761", "Ru 2.706 -0.366 -3.761", "Ru -4.057 -1.489 -1.715", "Ru 4.057 -1.489 -1.715", "Ru 4.057 2.249 0.340"]}, "run_times": ["r²SCAN relaxation of the perfect crystal, in the DFT code (2 atoms): 19 s on 8 vCPUs (AMD EPYC).", "a search of a boundary's structures on the learned potential PET-MAD (36 atoms): 39 s on 16 vCPUs (Intel Xeon).", "r²SCAN relaxation of a fault, with single points of it and of the perfect crystal, in the DFT code (36 atoms): 875 s on 16 vCPUs (AMD EPYC).", "a search of a guest's sites and forms on the learned potential PET-MAD (252 atoms): 89 s on 16 vCPUs (AMD EPYC).", "r²SCAN runs of the wide cell without a guest, in the DFT code, 2 runs (252 atoms): 931 to 3,319 s each on 16 vCPUs (AMD EPYC 9755, Intel Xeon).", "r²SCAN relaxation and single point of a guest at one site, in the DFT code, 5 runs (252 atoms): 2,909 to 6,627 s each on 32 vCPUs (AMD EPYC 9755, Intel Xeon).", "PBEsol search for the perfect crystal's volume, in the DFT code (2 atoms): 7 s on 8 vCPUs (AMD EPYC).", "PBEsol single points on r²SCAN's structures, in the DFT code, 3 runs (252 atoms): 945 to 1,582 s each on 32 vCPUs (Intel Xeon).", "RPBE search for the perfect crystal's volume, in the DFT code (2 atoms): 9 s on 8 vCPUs (AMD EPYC).", "RPBE single points on r²SCAN's structures, in the DFT code, 3 runs (252 atoms): 863 to 2,110 s each on 32 vCPUs (AMD EPYC, AMD EPYC 9755)."]}